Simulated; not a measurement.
{"material": "F-43m GaN(110) on F-43m YNiSb(110)", "family": "junctions of semiconductors and insulators", "design": {"substrate": "YNiSb", "film": "GaN F-43m", "fit": 1}, "method": "One abrupt interface between two stoichiometric slabs in vacuum, at 0 K, with the film strained to the substrate. Indices are on the axes of each space group's standard setting. Each crystal was relaxed beforehand in r²SCAN+rVV10 in VASP. The learned potential PET-MAD ranked its faces and endings, and with D3 chose the arrangement, and but for magnetic metals and some other magnets set the film's thinning and inner displacements and each slab's far face, which DFT holds as they are. r²SCAN+rVV10 in our DFT code (PAW, 480 eV, dipole correction) relaxed up to 6 Å on each side of the interface, and the same atoms of each slab alone, for up to three pairs of endings. The values are those of the pair with the highest work of separation less the cost of its two cuts, which is the potential's less what the bare slabs gain in DFT. Band edges are those of the unstrained bulk crystals in HSE06, plus any spin–orbit shift from r²SCAN in VASP, lined up by the atoms' potentials in each slab's middle, and followed to the interface along any field there.", "check_against_measurements": {"summary": "The valence offsets were compared with published measurements on 103 pairs, whatever face was measured, and the conduction offsets on 40, many of them derived from measured gaps. They were 0.91 and 0.93 eV off (root mean square). Half of the valence offsets were within 0.38 eV, but 19 missed by over 1 eV, and the worst by 3.9 eV. Sorted afterwards, those with a face that is said to be made neutral by a partly filled plane, or with a warning of a field, did no better than predicting no change, and those with a gap of over 6 eV were about 1.2 eV off. The work and the dipole are unchecked. About a fifth of the library was added after this comparison: most of its magnets, ordered alloys and semimetals, every crystal of over 24 atoms, and those with Pr, Nd or a noble gas.", "properties": {"valence offset": {"bar": "missed, with a mean error in a change of 0.92 eV, against a bar of 0.35 and 1.76 for predicting no change", "least_change_taken_as_resolved": "0.95 eV"}, "conduction offset": {"bar": "missed, with a mean error in a change of 0.70 eV, against a bar of 0.35 and 1.42 for predicting no change", "least_change_taken_as_resolved": "0.95 eV"}}}, "known_limit": "Our DFT code often warns that a k-mesh, which is shifted off Γ, lacks the crystal's symmetry. For 107 bulk crystals with that warning, the HSE06 gaps were within 0.1 eV of VASP's. Its effect on the slabs is untested.", "warnings": ["Nothing tests how far the two crystals would react in time, or whether this interface could be grown. Other faces, endings or oxygen contents can give very different values."], "substrate": {"formula": "YNiSb", "space_group": "F-43m", "lattice_lengths_A": [6.312, 6.312, 6.312], "face": "(110)", "cells_in_the_ending": 1, "outer_planes_before_relaxing": "YNiSb, YNiSb at 2.2 Å", "on_the_relaxed_bare_face": "each element's outermost atom lies at a depth of 0.0 Å for Sb, 0.1 Å for Y and 0.3 Å for Ni", "hse06_gap_eV": 0.4, "r2scan_rvv10_gap_without_spin_orbit_coupling_eV": 0.4, "spin_orbit_coupling_included": true, "bare_ionisation_energy_eV": 3.8, "bare_electron_affinity_eV": 3.4}, "film": {"formula": "GaN", "space_group": "F-43m", "lattice_lengths_A": [4.497, 4.497, 4.497], "face": "(110)", "cells_in_the_ending": 1, "outer_planes_before_relaxing": "GaN, GaN at 1.6 Å", "on_the_relaxed_bare_face": "each element's outermost atom lies at a depth of 0.0 Å for N and 0.2 Å for Ga", "note": "The lattice lengths are the unstrained crystal's, and the bare levels the strained film's.", "hse06_gap_eV": 3.0, "r2scan_rvv10_gap_without_spin_orbit_coupling_eV": 2.14, "spin_orbit_coupling_included": true, "bare_ionisation_energy_eV": 6.65, "bare_electron_affinity_eV": 3.65}, "fit": "2 cells of GaN(110) on 1 of YNiSb(110), with [001] along [1-10], in 28.2 Å² and 78 atoms; the film is strained by −0.7% and −0.7% in the plane and +0.5% along its normal", "values": {"valence_offset_eV": -1.99, "conduction_offset_eV": 0.62, "work_of_separation_J_per_m2": 1.98, "shortest_distance_across_A": 2.06, "interface_dipole_eV": 0.86, "alignment": "straddling (type I), with the lower conduction edge in YNiSb and the higher valence edge in YNiSb"}, "standard_errors": {}, "definitions": {"valence_offset_eV": "The film's valence edge less the substrate's.", "conduction_offset_eV": "The film's conduction edge less the substrate's.", "work_of_separation_J_per_m2": "The energy to part the interface into two relaxed slabs, with the film still strained.", "shortest_distance_across_A": "The shortest distance between an atom of the substrate and one of the film.", "interface_dipole_eV": "How far joining raises the film's levels against the substrate's, from where a common vacuum level puts them."}, "search": ["the learned potential PET-MAD, with D3's dispersion, relaxed 32 placings, and has a work of separation of 1.98 J/m² for this one", "YNiSb ends, before relaxing and in one cell of its face, in YNiSb, YNiSb at 2.2 Å", "GaN ends, before relaxing and in one cell of its face, in GaN, GaN at 1.6 Å"], "other_endings": [], "bonding": "shortest distance across 2.06 Å (N–Ni, the film's atom first); contacts within 1.17 times their covalent radii and 0.7 Å of both atoms' shortest: N–Ni 3.5 per nm² at 2.06 Å, N–Y 3.5 per nm² at 2.33 Å, Ga–Ni 7.1 per nm² at 2.46–2.69 Å, Ga–Sb 3.5 per nm² at 2.82 Å, Ga–Y 3.5 per nm² at 2.95 Å", "structure": {"cell_A": [[4.463, 0.0, 0.0], [0.0, 6.312, 0.0], [0.0, 0.0, 53.76]], "symbols": "Y Ni Sb Y Ni Sb Y Ni Sb Y Ni Sb Y Ni Sb Y Ni Sb Y Ni Sb Y Ni Sb Y Ni Sb Y Ni Sb Ga N Ga N Ga N Ga N Ga N Ga N Ga N Ga N Ga N Ga N Ga N Ga N Ga N Ga N Ga N Ga N Ga N Ga N Ga N Ga N Ga N Ga N Ga N Ga N", "substrate_atoms": 30, "positions_from_the_learned_potential_A": [[2.23, 3.2, 7.08], [4.46, 1.51, 7.27], [2.23, 0.06, 7.02], [0.0, 6.31, 9.33], [2.23, 4.71, 9.32], [4.46, 3.17, 9.31], [2.23, 3.16, 11.55], [0.0, 1.58, 11.55], [2.23, 0.0, 11.55], [0.0, 0.0, 13.79], [2.23, 4.73, 13.79], [0.0, 3.16, 13.79], [2.23, 3.16, 16.02], [0.0, 1.58, 16.02], [2.23, 0.0, 16.02], [0.0, 0.0, 18.25], [2.23, 4.73, 18.25], [0.0, 3.16, 18.25], [2.23, 3.16, 20.48], [0.0, 1.58, 20.48], [2.23, 0.0, 20.48], [4.45, 6.3, 22.73], [2.23, 4.74, 22.69], [0.01, 3.14, 22.68], [2.27, 3.17, 24.87], [0.01, 1.58, 24.92], [2.18, 0.02, 25.02], [4.11, 0.36, 27.42], [2.24, 4.76, 27.28], [0.06, 3.38, 26.94], [4.17, 1.33, 46.51], [0.61, 2.91, 46.74], [1.74, 6.07, 45.17], [2.84, 1.33, 45.13], [3.97, 1.33, 43.51], [0.63, 6.07, 43.54], [1.73, 6.07, 41.94], [2.85, 1.33, 41.94], [3.96, 1.33, 40.34], [0.62, 6.07, 40.34], [1.73, 2.91, 38.74], [2.85, 1.33, 38.74], [3.96, 1.33, 37.14], [0.62, 2.91, 37.14], [1.73, 6.07, 35.54], [2.85, 1.33, 35.54], [3.96, 1.34, 33.96], [0.61, 6.07, 33.95], [1.74, 6.07, 32.39], [2.85, 1.34, 32.37], [3.95, 1.36, 30.79], [0.58, 6.08, 30.79], [1.8, 6.05, 29.35], [2.87, 1.3, 29.16], [4.17, 4.49, 46.51], [0.61, 6.06, 46.74], [1.74, 2.91, 45.17], [2.84, 4.49, 45.13], [3.97, 4.49, 43.51], [0.63, 2.91, 43.54], [1.73, 2.91, 41.94], [2.85, 4.49, 41.94], [3.96, 4.49, 40.34], [0.62, 2.91, 40.34], [1.73, 6.07, 38.74], [2.85, 4.49, 38.74], [3.96, 4.49, 37.14], [0.62, 6.07, 37.14], [1.73, 2.91, 35.54], [2.85, 4.49, 35.54], [3.96, 4.49, 33.96], [0.62, 2.91, 33.94], [1.73, 2.91, 32.36], [2.86, 4.49, 32.35], [3.98, 4.46, 30.76], [0.64, 2.9, 30.75], [1.77, 2.88, 29.15], [2.82, 4.49, 29.23]], "relaxed_positions_A": [[2.23, 3.2, 7.08], [4.46, 1.51, 7.27], [2.23, 0.06, 7.02], [0.0, 6.31, 9.33], [2.23, 4.71, 9.32], [4.46, 3.17, 9.31], [2.23, 3.16, 11.55], [0.0, 1.58, 11.55], [2.23, 0.0, 11.55], [0.0, 0.0, 13.79], [2.23, 4.73, 13.79], [0.0, 3.16, 13.79], [2.23, 3.16, 16.02], [0.0, 1.58, 16.02], [2.23, 0.0, 16.02], [0.0, 0.0, 18.25], [2.23, 4.73, 18.25], [0.0, 3.16, 18.25], [2.23, 3.16, 20.48], [0.0, 1.58, 20.48], [2.23, 0.0, 20.48], [4.45, 6.3, 22.73], [2.22, 4.75, 22.71], [0.01, 3.14, 22.69], [2.27, 3.16, 24.87], [0.01, 1.56, 24.94], [2.18, 0.01, 25.02], [4.08, 0.35, 27.43], [2.25, 4.75, 27.29], [0.07, 3.35, 26.95], [4.18, 1.33, 46.53], [0.62, 2.91, 46.76], [1.75, 6.07, 45.19], [2.85, 1.33, 45.15], [3.98, 1.33, 43.53], [0.64, 6.07, 43.56], [1.74, 6.07, 41.96], [2.86, 1.33, 41.96], [3.97, 1.33, 40.36], [0.63, 6.07, 40.36], [1.74, 2.91, 38.76], [2.86, 1.33, 38.76], [3.97, 1.33, 37.16], [0.63, 2.91, 37.16], [1.74, 6.07, 35.57], [2.86, 1.33, 35.57], [3.97, 1.33, 33.98], [0.62, 6.06, 33.98], [1.74, 6.06, 32.39], [2.85, 1.33, 32.39], [3.95, 1.36, 30.79], [0.58, 6.07, 30.82], [1.79, 6.04, 29.33], [2.88, 1.3, 29.19], [4.18, 4.49, 46.53], [0.62, 6.06, 46.76], [1.75, 2.91, 45.19], [2.85, 4.49, 45.15], [3.98, 4.49, 43.53], [0.64, 2.91, 43.56], [1.74, 2.91, 41.96], [2.86, 4.49, 41.96], [3.97, 4.49, 40.36], [0.63, 2.91, 40.36], [1.74, 6.07, 38.76], [2.86, 4.49, 38.76], [3.97, 4.49, 37.16], [0.63, 6.07, 37.16], [1.74, 2.91, 35.57], [2.86, 4.49, 35.57], [3.97, 4.49, 33.97], [0.63, 2.91, 33.97], [1.74, 2.91, 32.38], [2.86, 4.49, 32.37], [3.98, 4.47, 30.76], [0.64, 2.9, 30.78], [1.76, 2.87, 29.16], [2.82, 4.48, 29.25]], "largest_force_eV_per_A": 0.047}, "run_times": ["structure search with the learned potential PET-MAD and D3 (78 atoms): 155 s on 16 vCPUs (AMD EPYC).", "r²SCAN+rVV10 potentials and edges of a bulk crystal in our DFT code, 2 runs (2 to 3 atoms): 6 to 7 s each on 16 vCPUs (AMD EPYC, Intel Xeon).", "HSE06 band edges of a bulk crystal in our DFT code, 2 runs (2 to 3 atoms): 4 to 7 s each on 16 vCPUs (AMD EPYC).", "r²SCAN+rVV10 relaxation of a slab in our DFT code, 3 runs (30 to 78 atoms): 37 to 1,063 s each on 16 vCPUs (AMD EPYC, Intel Xeon).", "r²SCAN+rVV10 single point of a slab in our DFT code, 3 runs (30 to 78 atoms): 20 to 83 s each on 16 vCPUs (AMD EPYC)."]}